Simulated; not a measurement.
{"formula": "KBe2P3O10", "space_group": "C2/c", "property": "effective masses", "method": {"name": "r²SCAN without spin–orbit coupling or phonons, as the bare bands' conductivity masses, averaged over each edge's carriers at 300 K", "program": "The DFT code and BoltzTraP2 26.3.1", "known_error": "We have no test on bands as narrow as its holes', whose masses depend strongly on the functional, and whose real carriers often hop as small polarons, while in our tests the electrons' masses of 12 semiconductors were 8% off HSE06's."}, "notes": ["A carrier's mass is the harmonic mean over directions.", "The distance to the next band is the least at one k-point, among the states within 0.1 eV of the edge.", "A density-of-states mass gives the effective density of states at 300 K, and can lie under the conductivity mass where a band isn't parabolic.", "Values are capped at 50 mₑ. A heavier mass is only rough, and the interpolation's noise can make it far too light.", "Coordinates of k are in the reciprocal axes of the conventional cell.", "The remaining notes are on the crystal's structure and ground state.", "The gap in r²SCAN is typically 20 to 30% too narrow, by our tests."], "structure": {"cell": {"a": 12.261, "b": 8.524, "c": 8.95, "beta": 119.3}, "sites": [["K", "4e", 0, 0.1938, 0.25], ["Be", "8f", 0.2384, 0.0384, 0.057], ["P", "4e", 0, 0.6043, 0.25], ["P", "8f", 0.176, 0.1886, 0.7407], ["O", "8f", 0.0426, 0.2828, 0.6473], ["O", "8f", 0.1102, 0.4898, 0.8755], ["O", "8f", 0.1637, 0.0659, 0.8536], ["O", "8f", 0.1824, 0.1199, 0.5902], ["O", "8f", 0.2257, 0.1881, 0.1611]], "relaxed_in": "r²SCAN", "starting_structure": "a guess, made by putting other elements into another crystal's structure, and relaxing or resizing it with learned potentials"}, "values": {"electron_mass_mₑ": 0.56, "electron_masses_by_direction_mₑ": {"at 2° from a": 0.53, "along b": 0.57, "at 2° from the normal to the ab plane": 0.59}, "electron_density_of_states_mass_mₑ": 0.56, "effective_density_of_conduction_states_at_300_K_per_cm3": 1e+19, "conduction_bottom_at": "Γ", "distance_to_the_next_conduction_band_eV": 1.97, "hole_mass_mₑ": 24, "hole_masses_by_direction_mₑ": {"at 6° from c": 16, "along b": 20, "at 6° from the normal to the bc plane": "over 50"}, "hole_density_of_states_mass_mₑ": 18, "effective_density_of_valence_states_at_300_K_per_cm3": 1.9e+21, "valence_top_at": "near k = (0.33, 0, 0.33)", "distance_to_the_next_valence_band_eV": 0.0}, "ground_state": {"method": "r²SCAN", "program": "dft", "energy_above_hull_meV_per_atom": 0, "magnetic_order": "none"}, "notes_on_the_results": {"notes": ["Holes, whose edge lies at a point near k = (0.33, 0, 0.33): 16.5 mₑ at 6° from c, 20.2 along b and 76 at 6° from the normal to the bc plane, with a harmonic mean of 24.3. Their density-of-states mass, with all bands and valleys, is 17.7 mₑ. At the edge's own wavevector, the next band lies 0.04 eV lower. Among the states within 0.1 eV of the edge, that vertical distance falls to zero."]}, "run_times": {"this_property": ["r²SCAN single point with band energies, 5 runs (32 atoms, 3×3×3 k-mesh): from 21 s (bands at 46 k-points) to 55 s (bands at 175 k-points) on 16 vCPUs (Intel Xeon), summing to 3.0 min.", "r²SCAN single point with band energies (32 atoms, 3×3×3 k-mesh, bands at 1 k-point): 21 s on 4 vCPUs (Intel Xeon).", "BoltzTraP2, band interpolation and Boltzmann transport (32 atoms, 5 bands, 311 irreducible k-points): 5 s on 4 vCPUs (AMD EPYC).", "Together these used 49 vCPU-minutes."]}}